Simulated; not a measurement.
{"material": "Pm-3m TaIr₃(100) on P-3m1 La₂O₃(0001)", "family": "metals on semiconductors and insulators", "design": {"substrate": "La2O3", "film": "TaIr3", "fit": 1}, "method": "One abrupt interface between two stoichiometric slabs in vacuum, at 0 K, with the film strained to the substrate. Indices are on the axes of each space group's standard setting. Each crystal was relaxed beforehand in r²SCAN+rVV10 in VASP. The learned potential PET-MAD ranked its faces and endings, and with D3 chose the arrangement, and but for magnetic metals and some other magnets set the film's thinning and inner displacements and each slab's far face, which DFT holds as they are. r²SCAN+rVV10 in our DFT code (PAW, 480 eV, dipole correction) relaxed up to 6 Å on each side of the interface, and the same atoms of each slab alone, for up to three pairs of endings. The values are those of the pair with the highest work of separation less the cost of its two cuts, which is the potential's less what the bare slabs gain in DFT. Band edges are those of the unstrained bulk crystals in HSE06, plus any spin–orbit shift from r²SCAN in VASP, lined up by the atoms' potentials in each slab's middle, and followed to the interface along any field there.", "check_against_measurements": {"summary": "The barriers were compared with published measurements on 249 pairs, whatever face was measured and with a pair's two barriers related by its measured gap, and were 0.45 eV off for electrons and 0.53 for holes (root mean square), with the largest misses on wide gaps. Their differences between two substrates under one metal beat predicting none, though for electrons only narrowly without the gaps of over 5 eV, but those between two metals on one substrate didn't: they were 0.44 eV off against 0.38, though 70% of those measured at 0.2 eV or more had the right sign. The works were compared with those of 62 pairs, mostly from liquid drops on ceramics or glass and then raised by 28% (the median by which the solid metals' calculated surface energies exceed their liquids' measured surface tensions), and were 0.76 J/m² too high on average, most of all on nitrides, SiC and diamond, and their differences were worse than predicting none (1.04 against 0.54 J/m²). The dipole is unchecked. Where two metals' barriers were calculated to differ by 0.65 eV or more, the measured difference was typically a third of that, so a ranking of metals is the calculation's, and may not hold in real contacts. The 25 electron barriers that were calculated at 0.6 eV or less, with 1.5 eV or more for holes, were 0.5 eV too low on average. About a fifth of the library was added after this comparison: most of its magnets, ordered alloys and semimetals, every crystal of over 24 atoms, and those with Pr, Nd or a noble gas. Eleven electron barriers with those metals, seven of them Cr's, were then 0.77 eV off, or 0.43 without Cr on BN, which was 2.2 eV too low. Three more were stopped unfinished.", "properties": {"electron barrier": {"bar": "missed, with an error in a change of substrate of 0.63 eV, against a bar of 0.40 and 1.31 for predicting no change", "least_change_taken_as_resolved": "0.65 eV"}, "hole barrier": {"bar": "missed, with an error in a change of substrate of 0.80 eV, against a bar of 0.40 and 1.71 for predicting no change", "least_change_taken_as_resolved": "0.8 eV"}}, "failed": {"a barrier's change between two metals on one substrate": "an error of 0.44 eV, against a bar of 0.40 and 0.38 for predicting no change", "work of separation": "an error in a change of 1.04 J/m², against a bar of 0.45 and 0.54 for predicting no change"}}, "known_limit": "Against measurements of liquid metals on crystals with a gap, this method's works of separation did worse than predicting no change. They are those of ideal, clean faces, and can be many times the measured ones, above all on diamond, SiC and nitrides.", "warnings": ["Nothing tests how far the two crystals would react in time, or whether this interface could be grown. Other faces, endings or oxygen contents can give very different values."], "caution": "Some of these results are doubtful; see the notes after them.", "substrate": {"formula": "La2O3", "space_group": "P-3m1", "lattice_lengths_A": [3.924, 3.924, 6.077], "face": "(0001)", "cells_in_the_ending": 1, "outer_planes_before_relaxing": "O, La at 0.7 Å, O at 2.1 Å", "on_the_relaxed_bare_face": "each element's outermost atom lies at a depth of 0.0 Å for O and 0.6 Å for La", "hse06_gap_eV": 5.27, "r2scan_rvv10_gap_without_spin_orbit_coupling_eV": 4.18, "spin_orbit_coupling_included": true, "bare_ionisation_energy_eV": 6.37, "bare_electron_affinity_eV": 1.09}, "film": {"formula": "TaIr3", "space_group": "Pm-3m", "lattice_lengths_A": [3.886, 3.886, 3.886], "face": "(100)", "cells_in_the_ending": 1, "outer_planes_before_relaxing": "TaIr, Ir₂ at 1.9 Å", "on_the_relaxed_bare_face": "each element's outermost atom lies at a depth of 0.0 Å for Ir and 0.1 Å for Ta", "note": "The lattice lengths are the unstrained crystal's, and the bare levels the strained film's.", "bare_work_function_eV": 5.07}, "fit": "5 cells of TaIr₃(100) on 6 of La₂O₃(0001), with [010] along [11-20], in 80.0 Å² and 150 atoms; the film is strained by +4.9% and +1.0% in the plane and −1.8% along its normal", "values": {"electron_barrier_eV": 1.8, "hole_barrier_eV": 3.48, "work_of_separation_J_per_m2": 2.12, "shortest_distance_across_A": 1.93, "interface_dipole_eV": 2.18}, "standard_errors": {}, "definitions": {"electron_barrier_eV": "The substrate's conduction edge less the Fermi level.", "hole_barrier_eV": "The Fermi level less the substrate's valence edge.", "work_of_separation_J_per_m2": "The energy to part the interface into two relaxed slabs, with the film still strained.", "shortest_distance_across_A": "The shortest distance between an atom of the substrate and one of the film.", "interface_dipole_eV": "How far joining raises the film's levels against the substrate's, from where a common vacuum level puts them."}, "search": ["the learned potential PET-MAD, with D3's dispersion, relaxed 32 placings of 2 pairs of endings, and has a work of separation of 2.42 J/m² for this one", "La₂O₃ ends, before relaxing and in one cell of its face, in O, La at 0.7 Å, O at 2.1 Å", "TaIr₃ ends, before relaxing and in one cell of its face, in TaIr, Ir₂ at 1.9 Å"], "other_endings": ["in the same DFT with TaIr₃ ending in Ir₂, TaIr at 1.9 Å, which ranks 0.45 J/m² behind: electron barrier 2.81 eV, hole barrier 2.47 eV, dipole +1.16 eV and work of separation 1.70 J/m², with a bare work function of 5.06 eV for TaIr₃ and Ir–O nearest across (its joined cell's furthest atom, of O, moved 0.96 Å)"], "bonding": "shortest distance across 1.93 Å (Ta–O, the film's atom first); contacts within 1.17 times their covalent radii and 0.7 Å of both atoms' shortest: Ta–O 6.2 per nm² at 1.93–2.07 Å, Ir–O 1.2 per nm² at 2.13 Å, Ir–La 7.5 per nm² at 2.76–3.74 Å", "structure": {"cell_A": [[3.924, 0.0, 0.0], [0.0, 20.39, 0.0], [0.0, 0.0, 43.2]], "symbols": "O La O La O O La O La O O La O La O O La O La O O La O La O O La O La O O La O La O O La O La O O La O La O O La O La O O La O La O O La O La O O La O La O O La O La O O La O La O O La O La O O La O La O O La O La O Ir Ir Ta Ir Ir Ir Ta Ir Ir Ir Ta Ir Ir Ir Ta Ir Ir Ir Ta Ir Ir Ir Ta Ir Ir Ir Ta Ir Ir Ir Ta Ir Ir Ir Ta Ir Ir Ir Ta Ir Ir Ir Ta Ir Ir Ir Ta Ir Ir Ir Ta Ir Ir Ir Ta Ir Ir Ir Ta Ir", "substrate_atoms": 90, "positions_from_the_learned_potential_A": [[3.92, 2.26, 7.48], [1.96, 1.13, 8.11], [0.0, 0.01, 9.65], [3.92, 2.26, 11.14], [1.96, 1.13, 11.81], [-0.0, 2.27, 13.58], [1.96, 1.13, 14.24], [0.0, 0.0, 15.73], [-0.0, 2.27, 17.22], [1.96, 1.13, 17.88], [0.06, 2.28, 19.61], [2.03, 1.18, 20.29], [0.07, 0.28, 21.89], [0.43, 2.27, 23.37], [2.41, 2.65, 24.42], [1.96, 5.66, 7.48], [3.92, 4.53, 8.11], [1.96, 3.4, 9.65], [1.96, 5.66, 11.14], [0.0, 4.53, 11.81], [1.96, 5.66, 13.58], [3.92, 4.53, 14.24], [1.96, 3.4, 15.73], [1.96, 5.66, 17.22], [3.92, 4.53, 17.88], [2.06, 5.68, 19.67], [0.1, 4.53, 20.23], [2.06, 3.37, 21.7], [2.31, 5.36, 23.2], [0.37, 4.55, 24.11], [3.92, 9.06, 7.48], [1.96, 7.92, 8.11], [0.0, 6.8, 9.65], [3.92, 9.06, 11.14], [1.96, 7.93, 11.81], [-0.0, 9.06, 13.58], [1.96, 7.93, 14.24], [-0.0, 6.8, 15.73], [-0.0, 9.06, 17.22], [1.96, 7.93, 17.88], [3.91, 9.03, 19.65], [1.92, 7.97, 20.34], [0.38, 6.74, 21.98], [0.54, 8.77, 23.76], [2.51, 7.34, 24.35], [1.96, 12.46, 7.48], [3.92, 11.32, 8.11], [1.96, 10.2, 9.65], [1.96, 12.46, 11.14], [0.0, 11.33, 11.81], [1.96, 12.46, 13.58], [-0.0, 11.33, 14.24], [1.96, 10.2, 15.73], [1.96, 12.46, 17.22], [-0.0, 11.33, 17.88], [1.97, 12.53, 19.71], [0.01, 11.25, 20.36], [1.81, 10.27, 21.7], [2.16, 12.44, 23.42], [2.58, 10.31, 24.34], [3.92, 15.86, 7.48], [1.96, 14.72, 8.11], [0.0, 13.6, 9.65], [3.92, 15.86, 11.14], [1.96, 14.73, 11.81], [-0.0, 15.86, 13.58], [1.96, 14.73, 14.24], [-0.0, 13.59, 15.73], [-0.0, 15.86, 17.22], [1.96, 14.73, 17.88], [3.83, 15.83, 19.73], [1.85, 14.69, 20.31], [0.26, 13.39, 22.2], [0.36, 15.86, 23.71], [2.34, 14.71, 24.24], [1.96, 19.25, 7.48], [3.92, 18.12, 8.11], [1.96, 17.0, 9.65], [1.96, 19.26, 11.14], [0.0, 18.13, 11.81], [1.96, 19.26, 13.58], [3.92, 18.12, 14.24], [1.96, 16.99, 15.73], [1.96, 19.26, 17.22], [3.92, 18.12, 17.88], [1.91, 19.26, 19.69], [3.87, 18.14, 20.29], [1.32, 17.24, 22.06], [0.95, 19.27, 23.54], [2.94, 18.33, 24.26], [2.56, 8.57, 35.72], [0.6, 10.61, 35.7], [2.56, 10.62, 33.99], [0.6, 8.57, 33.94], [2.56, 8.57, 32.0], [0.6, 10.61, 31.99], [2.56, 10.63, 30.18], [0.59, 8.57, 30.15], [2.55, 8.59, 28.3], [0.59, 10.66, 28.25], [2.55, 10.59, 26.27], [0.59, 8.66, 26.57], [2.56, 4.5, 35.72], [0.6, 6.53, 35.7], [2.56, 6.54, 33.99], [0.6, 4.49, 33.94], [2.56, 4.49, 32.0], [0.6, 6.54, 31.99], [2.55, 6.51, 30.15], [0.59, 4.48, 30.06], [2.54, 4.52, 28.07], [0.59, 6.52, 28.19], [2.53, 6.81, 26.27], [0.58, 4.72, 26.18], [2.56, 0.42, 35.72], [0.6, 2.45, 35.7], [2.56, 2.46, 33.99], [0.6, 0.42, 33.94], [2.56, 0.42, 32.0], [0.6, 2.46, 31.99], [2.56, 2.46, 30.11], [0.6, 0.43, 30.07], [2.57, 0.35, 28.15], [0.58, 2.5, 28.1], [2.51, 2.32, 26.31], [0.62, 0.36, 26.28], [2.56, 16.73, 35.72], [0.6, 18.76, 35.7], [2.56, 18.77, 33.99], [0.6, 16.73, 33.94], [2.56, 16.73, 32.0], [0.6, 18.77, 31.99], [2.58, 18.76, 30.15], [0.61, 16.72, 30.11], [2.59, 16.69, 28.22], [0.63, 18.76, 28.17], [2.7, 18.6, 26.25], [0.64, 16.65, 26.43], [2.56, 12.65, 35.72], [0.6, 14.69, 35.7], [2.56, 14.69, 33.99], [0.6, 12.65, 33.94], [2.56, 12.65, 32.0], [0.6, 14.69, 31.99], [2.56, 14.68, 30.16], [0.59, 12.66, 30.12], [2.55, 12.64, 28.2], [0.59, 14.65, 28.2], [2.49, 14.59, 26.27], [0.59, 12.62, 26.33]], "relaxed_positions_A": [[3.92, 2.26, 7.48], [1.96, 1.13, 8.11], [0.0, 0.01, 9.65], [3.92, 2.26, 11.14], [1.96, 1.13, 11.81], [0.0, 2.27, 13.58], [1.96, 1.13, 14.24], [0.0, 0.0, 15.73], [0.0, 2.27, 17.22], [1.96, 1.13, 17.88], [0.06, 2.27, 19.6], [2.03, 1.17, 20.3], [-0.0, 0.22, 21.87], [0.39, 2.29, 23.37], [2.38, 2.67, 24.38], [1.96, 5.66, 7.48], [3.92, 4.53, 8.11], [1.96, 3.4, 9.65], [1.96, 5.66, 11.14], [0.0, 4.53, 11.81], [1.96, 5.66, 13.58], [3.92, 4.53, 14.24], [1.96, 3.4, 15.73], [1.96, 5.66, 17.22], [3.92, 4.53, 17.88], [2.05, 5.68, 19.66], [0.1, 4.53, 20.26], [2.07, 3.36, 21.66], [2.31, 5.37, 23.22], [0.37, 4.54, 24.07], [3.92, 9.06, 7.48], [1.96, 7.92, 8.11], [0.0, 6.8, 9.65], [3.92, 9.06, 11.14], [1.96, 7.93, 11.81], [0.0, 9.06, 13.58], [1.96, 7.93, 14.24], [0.0, 6.8, 15.73], [0.0, 9.06, 17.22], [1.96, 7.93, 17.88], [3.91, 9.03, 19.64], [1.94, 7.97, 20.37], [0.3, 6.75, 21.94], [0.5, 8.81, 23.81], [2.45, 7.34, 24.4], [1.96, 12.46, 7.48], [3.92, 11.32, 8.11], [1.96, 10.2, 9.65], [1.96, 12.46, 11.14], [0.0, 11.33, 11.81], [1.96, 12.46, 13.58], [0.0, 11.33, 14.24], [1.96, 10.2, 15.73], [1.96, 12.46, 17.22], [0.0, 11.33, 17.88], [1.96, 12.53, 19.69], [0.01, 11.25, 20.38], [1.81, 10.23, 21.69], [2.12, 12.47, 23.41], [2.52, 10.34, 24.35], [3.92, 15.86, 7.48], [1.96, 14.72, 8.11], [0.0, 13.6, 9.65], [3.92, 15.86, 11.14], [1.96, 14.73, 11.81], [0.0, 15.86, 13.58], [1.96, 14.73, 14.24], [0.0, 13.59, 15.73], [0.0, 15.86, 17.22], [1.96, 14.73, 17.88], [3.84, 15.82, 19.73], [1.86, 14.69, 20.35], [0.19, 13.39, 22.11], [0.32, 15.9, 23.7], [2.3, 14.75, 24.18], [1.96, 19.25, 7.48], [3.92, 18.12, 8.11], [1.96, 17.0, 9.65], [1.96, 19.26, 11.14], [0.0, 18.13, 11.81], [1.96, 19.26, 13.58], [3.92, 18.12, 14.24], [1.96, 16.99, 15.73], [1.96, 19.26, 17.22], [3.92, 18.12, 17.88], [1.9, 19.25, 19.67], [3.86, 18.13, 20.33], [1.46, 17.2, 22.0], [1.05, 19.31, 23.54], [3.03, 18.35, 24.31], [2.52, 8.62, 35.68], [0.56, 10.66, 35.66], [2.53, 10.66, 33.96], [0.56, 8.62, 33.9], [2.52, 8.62, 31.96], [0.56, 10.66, 31.95], [2.52, 10.67, 30.13], [0.56, 8.62, 30.11], [2.52, 8.65, 28.24], [0.56, 10.71, 28.22], [2.52, 10.7, 26.27], [0.55, 8.68, 26.56], [2.52, 4.54, 35.68], [0.56, 6.58, 35.66], [2.53, 6.58, 33.96], [0.56, 4.54, 33.9], [2.52, 4.54, 31.96], [0.56, 6.58, 31.95], [2.52, 6.57, 30.1], [0.55, 4.53, 30.06], [2.5, 4.54, 28.08], [0.55, 6.55, 28.17], [2.5, 6.76, 26.3], [0.52, 4.69, 26.19], [2.52, 0.47, 35.68], [0.56, 2.5, 35.66], [2.53, 2.51, 33.96], [0.56, 0.46, 33.9], [2.52, 0.46, 31.96], [0.56, 2.5, 31.95], [2.52, 2.51, 30.07], [0.57, 0.48, 30.06], [2.55, 0.42, 28.14], [0.55, 2.53, 28.12], [2.5, 2.41, 26.28], [0.6, 0.43, 26.29], [2.52, 16.78, 35.68], [0.56, 18.81, 35.66], [2.53, 18.82, 33.96], [0.56, 16.77, 33.9], [2.52, 16.78, 31.96], [0.56, 18.82, 31.95], [2.54, 18.81, 30.1], [0.57, 16.76, 30.08], [2.54, 16.74, 28.14], [0.6, 18.8, 28.15], [2.67, 18.76, 26.29], [0.59, 16.7, 26.41], [2.52, 12.7, 35.68], [0.56, 14.73, 35.66], [2.53, 14.74, 33.96], [0.56, 12.7, 33.9], [2.52, 12.7, 31.96], [0.56, 14.74, 31.95], [2.52, 14.73, 30.11], [0.56, 12.71, 30.1], [2.51, 12.7, 28.2], [0.55, 14.7, 28.17], [2.47, 14.59, 26.24], [0.54, 12.67, 26.32]], "largest_force_eV_per_A": 0.064}, "notes_on_the_results": {"warnings": ["The joined cell has rearranged, moving an atom of O in La₂O₃ by 1.8 Å, and another search could end elsewhere."]}, "run_times": ["structure search with the learned potential PET-MAD and D3 (150 atoms): 327 s on 16 vCPUs (AMD EPYC).", "r²SCAN+rVV10 potentials and edges of a bulk crystal in our DFT code (5 atoms): 6 s on 16 vCPUs (AMD EPYC).", "HSE06 band edges of a bulk crystal in our DFT code (5 atoms): 7 s on 16 vCPUs (AMD EPYC).", "r²SCAN+rVV10 relaxation of a slab in our DFT code, 5 runs (60 to 150 atoms): 72 to 1,409 s each on 16 vCPUs (AMD EPYC, Intel Xeon).", "r²SCAN+rVV10 single point of a slab in our DFT code, 2 runs (150 atoms): 344 to 379 s each on 60 vCPUs (Intel Xeon).", "r²SCAN+rVV10 single point of a slab in our DFT code, 3 runs (60 to 90 atoms): 56 to 136 s each on 16 vCPUs (Intel Xeon)."]}